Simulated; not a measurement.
{"material": "P2₁/m MoTe₂(001) on Pm-3m SrTiO₃(110)", "family": "metals on semiconductors and insulators", "design": {"substrate": "SrTiO3", "film": "MoTe2 P2_1/m", "fit": 1}, "method": "One abrupt interface between two stoichiometric slabs in vacuum, at 0 K, with the film strained to the substrate. Indices are on the axes of each space group's standard setting. Each crystal was relaxed beforehand in r²SCAN+rVV10 in VASP. The learned potential PET-MAD ranked its faces and endings, and with D3 chose the arrangement, and but for magnetic metals and some other magnets set the film's thinning and inner displacements and each slab's far face, which DFT holds as they are. r²SCAN+rVV10 in our DFT code (PAW, 480 eV, dipole correction) relaxed up to 6 Å on each side of the interface, and the same atoms of each slab alone, for up to three pairs of endings. The values are those of the pair with the highest work of separation less the cost of its two cuts, which is the potential's less what the bare slabs gain in DFT. Band edges are those of the unstrained bulk crystals in HSE06, plus any spin–orbit shift from r²SCAN in VASP, lined up by the atoms' potentials in each slab's middle, and followed to the interface along any field there.", "check_against_measurements": {"summary": "The barriers were compared with published measurements on 249 pairs, whatever face was measured and with a pair's two barriers related by its measured gap, and were 0.45 eV off for electrons and 0.53 for holes (root mean square), with the largest misses on wide gaps. Their differences between two substrates under one metal beat predicting none, though for electrons only narrowly without the gaps of over 5 eV, but those between two metals on one substrate didn't: they were 0.44 eV off against 0.38, though 70% of those measured at 0.2 eV or more had the right sign. The works were compared with those of 62 pairs, mostly from liquid drops on ceramics or glass and then raised by 28% (the median by which the solid metals' calculated surface energies exceed their liquids' measured surface tensions), and were 0.76 J/m² too high on average, most of all on nitrides, SiC and diamond, and their differences were worse than predicting none (1.04 against 0.54 J/m²). The dipole is unchecked. Where two metals' barriers were calculated to differ by 0.65 eV or more, the measured difference was typically a third of that, so a ranking of metals is the calculation's, and may not hold in real contacts. The 25 electron barriers that were calculated at 0.6 eV or less, with 1.5 eV or more for holes, were 0.5 eV too low on average. About a fifth of the library was added after this comparison: most of its magnets, ordered alloys and semimetals, every crystal of over 24 atoms, and those with Pr, Nd or a noble gas. Eleven electron barriers with those metals, seven of them Cr's, were then 0.77 eV off, or 0.43 without Cr on BN, which was 2.2 eV too low. Three more were stopped unfinished.", "properties": {"electron barrier": {"bar": "missed, with an error in a change of substrate of 0.63 eV, against a bar of 0.40 and 1.31 for predicting no change", "least_change_taken_as_resolved": "0.65 eV"}, "hole barrier": {"bar": "missed, with an error in a change of substrate of 0.80 eV, against a bar of 0.40 and 1.71 for predicting no change", "least_change_taken_as_resolved": "0.8 eV"}}, "failed": {"a barrier's change between two metals on one substrate": "an error of 0.44 eV, against a bar of 0.40 and 0.38 for predicting no change", "work of separation": "an error in a change of 1.04 J/m², against a bar of 0.45 and 0.54 for predicting no change"}}, "known_limit": "Against measurements of liquid metals on crystals with a gap, this method's works of separation did worse than predicting no change. They are those of ideal, clean faces, and can be many times the measured ones, above all on diamond, SiC and nitrides.", "warnings": ["Nothing tests how far the two crystals would react in time, or whether this interface could be grown. Other faces, endings or oxygen contents can give very different values."], "caution": "Some of these results are doubtful; see the notes after them.", "substrate": {"formula": "SrTiO3", "space_group": "Pm-3m", "lattice_lengths_A": [3.902, 3.902, 3.902], "face": "(110)", "cells_in_the_ending": 1, "outer_planes_before_relaxing": "O, SrTiO at 1.4 Å, O₂ at 2.8 Å (the cut goes through a plane of O₂, and leaves it partly filled, with O)", "on_the_relaxed_bare_face": "each element's outermost atom lies at a depth of 0.0 Å for O, 1.0 Å for Ti and 1.0 Å for Sr", "hse06_gap_eV": 3.34, "r2scan_rvv10_gap_without_spin_orbit_coupling_eV": 2.27, "spin_orbit_coupling_included": true, "bare_ionisation_energy_eV": 7.16, "bare_electron_affinity_eV": 3.83}, "film": {"formula": "MoTe2", "space_group": "P2_1/m", "lattice_lengths_A": [6.331, 3.497, 14.167], "face": "(001)", "cells_in_the_ending": 1, "outer_planes_before_relaxing": "Te, Te at 0.6 Å, Mo₂ at 2.1 Å", "on_the_relaxed_bare_face": "each element's outermost atom lies at a depth of 0.0 Å for Te and 2.0 Å for Mo", "note": "The lattice lengths are the unstrained crystal's, and the bare levels the strained film's.", "bare_work_function_eV": 4.57}, "fit": "5 cells of MoTe₂(001) on 5 of SrTiO₃(110), with [120] along [1-1-2], in 107.7 Å² and 235 atoms; the film is strained by +1.8% and −4.5% in the plane and +2.4% along its normal", "values": {"electron_barrier_eV": 0.78, "hole_barrier_eV": 2.55, "work_of_separation_J_per_m2": 0.32, "shortest_distance_across_A": 2.95, "interface_dipole_eV": -0.04}, "standard_errors": {}, "definitions": {"electron_barrier_eV": "The substrate's conduction edge less the Fermi level.", "hole_barrier_eV": "The Fermi level less the substrate's valence edge.", "work_of_separation_J_per_m2": "The energy to part the interface into two relaxed slabs, with the film still strained.", "shortest_distance_across_A": "The shortest distance between an atom of the substrate and one of the film.", "interface_dipole_eV": "How far joining raises the film's levels against the substrate's, from where a common vacuum level puts them."}, "search": ["the learned potential PET-MAD, with D3's dispersion, relaxed 32 placings of 2 pairs of endings, and has a work of separation of 0.39 J/m² for this one", "SrTiO₃ ends, before relaxing and in one cell of its face, in O, SrTiO at 1.4 Å, O₂ at 2.8 Å (the cut goes through a plane of O₂, and leaves it partly filled, with O)", "MoTe₂ ends, before relaxing and in one cell of its face, in Te, Te at 0.6 Å, Mo₂ at 2.1 Å"], "other_endings": ["in the same DFT with MoTe₂ ending in another arrangement of the same planes, which ranks 0.00 J/m² behind: electron barrier 0.78 eV, hole barrier 2.56 eV, dipole −0.04 eV and work of separation 0.31 J/m², with a bare work function of 4.56 eV for MoTe₂ and Te–O nearest across (its joined cell's furthest atom, of O, moved 0.52 Å)", "another pair of endings ties with the first, in this ranking or in the potential's alone, so its values could have come first"], "bonding": "shortest distance across 2.95 Å (Te–O, the film's atom first); contacts within 1.17 times their covalent radii and 0.7 Å of both atoms' shortest: none", "structure": {"cell_A": [[-7.804, 5.518, 0.0], [-3.902, -11.036, 0.0], [0.0, 0.0, 46.08]], "symbols": "O Sr Ti O O O Sr Ti O O O Sr Ti O O O Sr Ti O O O Sr Ti O O O Sr Ti O O O Sr Ti O O O Sr Ti O O O Sr Ti O O O Sr Ti O O O Sr Ti O O O Sr Ti O O O Sr Ti O O O Sr Ti O O O Sr Ti O O O Sr Ti O O O Sr Ti O O O Sr Ti O O O Sr Ti O O O Sr Ti O O O Sr Ti O O O Sr Ti O O O Sr Ti O O O Sr Ti O O O Sr Ti O O O Sr Ti O O O Sr Ti O O O Sr Ti O O O Sr Ti O O O Sr Ti O O O Sr Ti O O O Sr Ti O O O Sr Ti O O O Sr Ti O O O Sr Ti O O Te Te Mo Mo Te Te Te Te Mo Mo Te Te Te Te Mo Mo Te Te Te Te Mo Mo Te Te Te Te Mo Mo Te Te Te Te Mo Mo Te Te Te Te Mo Mo Te Te Te Te Mo Mo Te Te Te Te Mo Mo Te Te Te Te Mo Mo Te Te", "substrate_atoms": 175, "positions_from_the_learned_potential_A": [[-5.85, -1.08, 6.88], [-7.8, -5.44, 7.96], [-5.85, -2.48, 7.91], [-7.8, -2.92, 7.78], [-5.85, -4.32, 9.2], [-5.85, -1.55, 9.46], [-7.8, -2.72, 10.73], [-5.85, -5.45, 10.68], [-7.8, -5.54, 10.69], [-5.85, -1.38, 12.08], [-5.85, -4.14, 12.08], [-7.8, -5.52, 13.46], [-5.85, -2.76, 13.46], [-7.8, -2.76, 13.46], [-5.85, -4.14, 14.83], [-5.85, -1.38, 14.83], [-7.8, -2.76, 16.21], [-5.85, -5.52, 16.21], [-7.8, -5.52, 16.21], [-5.85, -1.38, 17.59], [-5.85, -4.14, 17.59], [-7.8, -5.52, 18.97], [-5.85, -2.76, 18.97], [-7.8, -2.76, 18.97], [-5.86, -4.12, 20.42], [-5.85, -1.36, 20.3], [-7.8, -2.76, 21.68], [-5.87, -5.48, 21.75], [-7.8, -5.58, 21.75], [-5.86, -1.62, 22.95], [-5.87, -4.38, 23.27], [-7.83, -5.48, 24.49], [-5.85, -2.56, 24.5], [-7.83, -2.93, 24.6], [-5.84, -1.17, 25.56], [-9.75, -6.6, 6.88], [-7.8, 0.07, 7.96], [-5.85, 3.03, 7.91], [-7.8, 2.6, 7.78], [-5.85, 1.2, 9.2], [-5.85, 3.96, 9.46], [-7.8, 2.79, 10.73], [-5.85, 0.07, 10.68], [-7.8, -0.02, 10.69], [-5.85, 4.14, 12.08], [-5.85, 1.38, 12.08], [-7.8, 0.0, 13.46], [-5.85, 2.76, 13.46], [-7.8, 2.76, 13.46], [-5.85, 1.38, 14.83], [-5.85, 4.14, 14.83], [-7.8, 2.76, 16.21], [-5.85, 0.0, 16.21], [-7.8, 0.0, 16.21], [-5.85, 4.14, 17.59], [-5.85, 1.38, 17.59], [-7.8, 0.0, 18.97], [-5.85, 2.76, 18.97], [-7.8, 2.76, 18.97], [-5.85, 1.4, 20.43], [-9.75, -6.88, 20.28], [-7.82, 2.76, 21.67], [-5.87, 0.03, 21.75], [-7.8, -0.05, 21.74], [-5.87, 3.89, 22.91], [-5.85, 1.12, 23.28], [-7.78, 0.04, 24.54], [-5.86, 2.93, 24.43], [-7.8, 2.54, 24.55], [-9.78, -6.73, 25.52], [-1.95, -1.08, 6.88], [-3.9, -5.44, 7.96], [-1.95, -2.48, 7.91], [-3.9, -2.92, 7.78], [-1.95, -4.32, 9.2], [-1.95, -1.55, 9.46], [-3.9, -2.72, 10.73], [-1.95, -5.45, 10.68], [-3.9, -5.54, 10.69], [-1.95, -1.38, 12.08], [-1.95, -4.14, 12.08], [-3.9, -5.52, 13.46], [-1.95, -2.76, 13.46], [-3.9, -2.76, 13.46], [-1.95, -4.14, 14.83], [-1.95, -1.38, 14.83], [-3.9, -2.76, 16.21], [-1.95, -5.52, 16.21], [-3.9, -5.52, 16.21], [-1.95, -1.38, 17.59], [-1.95, -4.14, 17.59], [-3.9, -5.52, 18.97], [-1.95, -2.76, 18.97], [-3.9, -2.76, 18.97], [-1.95, -4.12, 20.42], [-1.95, -1.36, 20.29], [-3.91, -2.76, 21.68], [-1.96, -5.49, 21.75], [-3.9, -5.56, 21.74], [-1.95, -1.64, 22.92], [-1.96, -4.4, 23.27], [-3.93, -5.47, 24.5], [-1.94, -2.58, 24.46], [-3.9, -2.94, 24.59], [-1.9, -1.19, 25.52], [-5.85, -6.6, 6.88], [-3.9, 0.07, 7.96], [-5.85, -8.0, 7.91], [-3.9, 2.6, 7.78], [-1.95, 1.2, 9.2], [-5.85, -7.07, 9.46], [-7.8, -8.24, 10.73], [-1.95, 0.07, 10.68], [-3.9, -0.02, 10.69], [-5.85, -6.9, 12.08], [-1.95, 1.38, 12.08], [-3.9, 0.0, 13.46], [-5.85, -8.28, 13.46], [-3.9, 2.76, 13.46], [-5.85, -9.66, 14.83], [-5.85, -6.9, 14.83], [-3.9, 2.76, 16.21], [-1.95, -0.0, 16.21], [-3.9, 0.0, 16.21], [-5.85, -6.9, 17.59], [-5.85, -9.66, 17.59], [-3.9, 0.0, 18.97], [-5.85, -8.28, 18.97], [-3.9, 2.76, 18.97], [-5.86, -9.63, 20.43], [-5.86, -6.88, 20.29], [-7.8, -8.27, 21.68], [-1.96, 0.03, 21.76], [-3.89, -0.05, 21.76], [-5.82, -7.14, 22.92], [-1.92, 1.12, 23.29], [-3.89, 0.02, 24.5], [-5.86, -8.07, 24.46], [-3.89, 2.57, 24.51], [-5.9, -6.68, 25.52], [-9.75, -1.08, 6.88], [-3.9, -10.96, 7.96], [-9.75, -2.48, 7.91], [-3.9, -8.43, 7.78], [-9.75, -4.32, 9.2], [-9.76, -1.55, 9.46], [-3.9, -8.24, 10.73], [-9.75, -5.45, 10.68], [-7.8, 5.5, 10.69], [-9.76, -1.38, 12.08], [-9.76, -4.14, 12.08], [0.0, 0.0, 13.46], [-9.76, -2.76, 13.46], [-3.9, -8.28, 13.46], [-9.76, -4.14, 14.83], [-9.76, -1.38, 14.83], [-3.9, -8.28, 16.21], [-9.76, -5.52, 16.21], [0.0, 0.0, 16.21], [-9.76, -1.38, 17.59], [-9.76, -4.14, 17.59], [0.0, 0.0, 18.97], [-9.76, -2.76, 18.97], [-3.9, -8.28, 18.97], [-9.75, -4.11, 20.43], [-9.76, -1.35, 20.27], [-3.91, -8.28, 21.67], [-9.78, -5.48, 21.75], [-7.8, 5.46, 21.73], [-9.76, -1.65, 22.88], [-9.77, -4.39, 23.28], [-3.89, -10.98, 24.58], [-9.76, -2.53, 24.46], [-3.89, -8.44, 24.61], [-9.76, -1.06, 25.43], [-6.36, -5.08, 39.2], [-9.86, -3.98, 38.63], [-7.42, -3.58, 37.23], [-11.01, -5.97, 37.04], [-8.57, -5.58, 35.65], [-5.82, -3.38, 35.07], [-8.34, -3.76, 32.15], [-4.82, -4.86, 31.54], [-7.27, -5.24, 30.19], [-9.94, -4.02, 29.99], [-6.14, -3.3, 28.53], [-8.82, -5.46, 28.02], [-5.58, -8.39, 39.2], [-9.08, -7.29, 38.63], [-6.64, -6.89, 37.23], [-6.32, 1.75, 37.04], [-3.88, 2.15, 35.65], [-5.04, -6.69, 35.07], [-7.56, -7.11, 32.11], [-4.06, -8.19, 31.52], [-6.5, -8.59, 30.12], [-9.15, -7.31, 29.93], [-5.36, -6.57, 28.62], [-4.2, 2.24, 27.95], [-7.14, -1.77, 39.2], [-2.83, -6.18, 38.63], [-8.2, -0.27, 37.23], [-3.98, -8.18, 37.04], [-9.35, -2.27, 35.65], [-6.6, -0.07, 35.07], [-9.11, -0.45, 32.08], [-5.62, -1.57, 31.5], [-8.06, -1.98, 30.13], [-2.91, -6.18, 29.94], [-6.94, 0.03, 28.52], [-9.7, -2.23, 28.03], [-7.92, 1.54, 39.2], [-3.61, -2.87, 38.63], [-1.18, -2.48, 37.23], [-4.76, -4.87, 37.04], [-2.32, -4.47, 35.65], [-7.38, 3.24, 35.07], [-2.1, -2.67, 32.09], [-6.41, 1.76, 31.51], [-8.84, 1.38, 30.11], [-3.7, -2.9, 29.94], [-7.7, 3.34, 28.51], [-2.64, -4.37, 27.95], [-0.9, -0.66, 39.2], [-4.4, 0.44, 38.63], [-1.96, 0.83, 37.23], [-5.54, -1.56, 37.04], [-3.1, -1.16, 35.65], [-4.26, -10.0, 35.07], [-2.87, 0.63, 32.09], [-7.18, 5.03, 31.52], [-1.83, -0.86, 30.1], [-4.5, 0.45, 29.95], [-4.57, -9.92, 28.5], [-3.49, -1.07, 28.0]], "relaxed_positions_A": [[-5.85, -1.08, 6.88], [-7.8, -5.44, 7.96], [-5.85, -2.48, 7.91], [-7.8, -2.92, 7.78], [-5.85, -4.32, 9.2], [-5.85, -1.55, 9.46], [-7.8, -2.72, 10.73], [-5.85, -5.45, 10.68], [-7.8, -5.54, 10.69], [-5.85, -1.38, 12.08], [-5.85, -4.14, 12.08], [-7.8, -5.52, 13.46], [-5.85, -2.76, 13.46], [-7.8, -2.76, 13.46], [-5.85, -4.14, 14.83], [-5.85, -1.38, 14.83], [-7.8, -2.76, 16.21], [-5.85, -5.52, 16.21], [-7.8, -5.52, 16.21], [-5.85, -1.38, 17.59], [-5.85, -4.14, 17.59], [-7.8, -5.52, 18.97], [-5.85, -2.76, 18.97], [-7.8, -2.76, 18.97], [-5.86, -4.12, 20.41], [-5.85, -1.36, 20.3], [-7.79, -2.76, 21.69], [-5.86, -5.48, 21.75], [-7.81, -5.58, 21.74], [-5.85, -1.61, 22.94], [-5.87, -4.37, 23.26], [-7.82, -5.48, 24.5], [-5.86, -2.54, 24.5], [-7.82, -2.92, 24.59], [-5.83, -1.14, 25.54], [-9.75, -6.6, 6.88], [-7.8, 0.07, 7.96], [-5.85, 3.03, 7.91], [-7.8, 2.6, 7.78], [-5.85, 1.2, 9.2], [-5.85, 3.96, 9.46], [-7.8, 2.79, 10.73], [-5.85, 0.07, 10.68], [-7.8, -0.02, 10.69], [-5.85, 4.14, 12.08], [-5.85, 1.38, 12.08], [-7.8, 0.0, 13.46], [-5.85, 2.76, 13.46], [-7.8, 2.76, 13.46], [-5.85, 1.38, 14.83], [-5.85, 4.14, 14.83], [-7.8, 2.76, 16.21], [-5.85, 0.0, 16.21], [-7.8, 0.0, 16.21], [-5.85, 4.14, 17.59], [-5.85, 1.38, 17.59], [-7.8, 0.0, 18.97], [-5.85, 2.76, 18.97], [-7.8, 2.76, 18.97], [-5.85, 1.4, 20.42], [-9.75, -6.88, 20.29], [-7.81, 2.76, 21.68], [-5.86, 0.03, 21.75], [-7.8, -0.05, 21.74], [-5.86, 3.9, 22.92], [-5.85, 1.13, 23.27], [-7.79, 0.04, 24.52], [-5.85, 2.94, 24.44], [-7.8, 2.56, 24.55], [-9.76, -6.72, 25.52], [-1.95, -1.08, 6.88], [-3.9, -5.44, 7.96], [-1.95, -2.48, 7.91], [-3.9, -2.92, 7.78], [-1.95, -4.32, 9.2], [-1.95, -1.55, 9.46], [-3.9, -2.72, 10.73], [-1.95, -5.45, 10.68], [-3.9, -5.54, 10.69], [-1.95, -1.38, 12.08], [-1.95, -4.14, 12.08], [-3.9, -5.52, 13.46], [-1.95, -2.76, 13.46], [-3.9, -2.76, 13.46], [-1.95, -4.14, 14.83], [-1.95, -1.38, 14.83], [-3.9, -2.76, 16.21], [-1.95, -5.52, 16.21], [-3.9, -5.52, 16.21], [-1.95, -1.38, 17.59], [-1.95, -4.14, 17.59], [-3.9, -5.52, 18.97], [-1.95, -2.76, 18.97], [-3.9, -2.76, 18.97], [-1.95, -4.11, 20.42], [-1.95, -1.36, 20.29], [-3.91, -2.76, 21.69], [-1.95, -5.49, 21.75], [-3.9, -5.56, 21.73], [-1.96, -1.63, 22.92], [-1.96, -4.39, 23.26], [-3.93, -5.47, 24.49], [-1.94, -2.57, 24.46], [-3.91, -2.94, 24.59], [-1.92, -1.17, 25.51], [-5.85, -6.6, 6.88], [-3.9, 0.07, 7.96], [-5.85, -8.0, 7.91], [-3.9, 2.6, 7.78], [-1.95, 1.2, 9.2], [-5.85, -7.07, 9.46], [-7.8, -8.24, 10.73], [-1.95, 0.07, 10.68], [-3.9, -0.02, 10.69], [-5.85, -6.9, 12.08], [-1.95, 1.38, 12.08], [-3.9, 0.0, 13.46], [-5.85, -8.28, 13.46], [-3.9, 2.76, 13.46], [-5.85, -9.66, 14.83], [-5.85, -6.9, 14.83], [-3.9, 2.76, 16.21], [-1.95, 0.0, 16.21], [-3.9, 0.0, 16.21], [-5.85, -6.9, 17.59], [-5.85, -9.66, 17.59], [-3.9, 0.0, 18.97], [-5.85, -8.28, 18.97], [-3.9, 2.76, 18.97], [-5.85, -9.63, 20.42], [-5.86, -6.88, 20.28], [-7.8, -8.28, 21.68], [-1.94, 0.03, 21.75], [-3.9, -0.05, 21.74], [-5.83, -7.14, 22.91], [-1.92, 1.13, 23.27], [-3.89, 0.01, 24.46], [-5.85, -8.07, 24.46], [-3.89, 2.57, 24.52], [-5.88, -6.67, 25.5], [-9.75, -1.08, 6.88], [-3.9, -10.96, 7.96], [-9.75, -2.48, 7.91], [-3.9, -8.43, 7.78], [-9.75, -4.32, 9.2], [-9.76, -1.55, 9.46], [-3.9, -8.24, 10.73], [-9.75, -5.45, 10.68], [-7.8, 5.5, 10.69], [-9.76, -1.38, 12.08], [-9.76, -4.14, 12.08], [0.0, 0.0, 13.46], [-9.76, -2.76, 13.46], [-3.9, -8.28, 13.46], [-9.76, -4.14, 14.83], [-9.76, -1.38, 14.83], [-3.9, -8.28, 16.21], [-9.76, -5.52, 16.21], [0.0, 0.0, 16.21], [-9.76, -1.38, 17.59], [-9.76, -4.14, 17.59], [0.0, 0.0, 18.97], [-9.76, -2.76, 18.97], [-3.9, -8.28, 18.97], [-9.75, -4.11, 20.42], [-9.76, -1.35, 20.28], [-3.9, -8.28, 21.68], [-9.76, -5.48, 21.75], [-7.8, 5.46, 21.73], [-9.76, -1.64, 22.88], [-9.76, -4.38, 23.27], [-3.89, -11.0, 24.53], [-9.76, -2.53, 24.45], [-3.89, -8.45, 24.6], [-9.76, -1.08, 25.44], [-6.11, -5.02, 39.42], [-9.6, -3.92, 38.85], [-7.17, -3.53, 37.45], [-10.75, -5.92, 37.25], [-8.31, -5.52, 35.87], [-5.56, -3.33, 35.28], [-8.33, -3.79, 32.27], [-4.85, -4.89, 31.65], [-7.3, -5.28, 30.3], [-9.95, -4.06, 30.12], [-6.15, -3.36, 28.66], [-8.88, -5.51, 28.14], [-5.32, -8.33, 39.42], [-8.82, -7.23, 38.85], [-6.39, -6.84, 37.45], [-6.07, 1.81, 37.25], [-3.63, 2.2, 35.87], [-4.78, -6.64, 35.28], [-7.56, -7.12, 32.25], [-4.09, -8.2, 31.66], [-6.52, -8.61, 30.26], [-9.17, -7.35, 30.07], [-5.36, -6.65, 28.72], [-4.25, 2.19, 28.1], [-6.89, -1.71, 39.42], [-2.58, -6.13, 38.85], [-7.95, -0.22, 37.45], [-3.73, -8.13, 37.25], [-9.09, -2.21, 35.87], [-6.34, -0.01, 35.28], [-9.12, -0.48, 32.23], [-5.65, -1.58, 31.64], [-8.08, -1.99, 30.27], [-2.92, -6.26, 30.07], [-6.94, -0.03, 28.67], [-9.71, -2.28, 28.14], [-7.67, 1.6, 39.42], [-3.36, -2.82, 38.85], [-0.92, -2.43, 37.45], [-4.51, -4.82, 37.25], [-2.07, -4.42, 35.87], [-7.12, 3.3, 35.28], [-2.11, -2.7, 32.23], [-6.44, 1.74, 31.64], [-8.87, 1.34, 30.25], [-3.72, -2.93, 30.06], [-7.7, 3.28, 28.66], [-2.68, -4.43, 28.09], [-0.64, -0.61, 39.42], [-4.14, 0.49, 38.85], [-1.7, 0.89, 37.45], [-5.29, -1.51, 37.25], [-2.85, -1.11, 35.87], [-4.0, -9.95, 35.28], [-2.87, 0.61, 32.23], [-7.22, 5.03, 31.66], [-1.85, -0.88, 30.25], [-4.51, 0.38, 30.08], [-4.58, -9.98, 28.66], [-3.5, -1.11, 28.12]], "largest_force_eV_per_A": 0.029}, "notes_on_the_results": {"warnings": ["SrTiO₃'s bare levels, and so the dipole, are those of its partly filled plane, and may be far from a real surface's. So may the line-up, where the crystals hardly bond.", "MoTe₂ has few states at its Fermi level, which its faces, strain or doping can therefore move, and it's calculated without spin–orbit coupling."]}, "run_times": ["structure search with the learned potential PET-MAD and D3 (235 atoms): 478 s on 16 vCPUs (AMD EPYC).", "r²SCAN+rVV10 potentials and edges of a bulk crystal in our DFT code (5 atoms): 4 s on 16 vCPUs (AMD EPYC).", "HSE06 band edges of a bulk crystal in our DFT code (5 atoms): 5 s on 16 vCPUs (Intel Xeon).", "r²SCAN+rVV10 relaxation of a slab in our DFT code, 5 runs (60 to 235 atoms): 73 to 2,262 s each on 16 vCPUs (Intel Xeon).", "r²SCAN+rVV10 single point of a slab in our DFT code, 2 runs (235 atoms): 544 to 877 s each on 60 vCPUs (AMD EPYC).", "r²SCAN+rVV10 single point of a slab in our DFT code, 3 runs (60 to 175 atoms): 71 to 341 s each on 16 vCPUs (Intel Xeon)."]}